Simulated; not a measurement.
{"series": "Competing phases: perovskite SrTiO₃ with 4 La for Sr and 4 M for Ti in 8 formula units, with its cations in a quasi-random order, stress-free", "what_changes": "M", "about": "These values are gathered from the members' own records, and the series may have further members that aren't given here. A pair of members is compared in the methods that have both. The methods disagree on it if two put it in opposite orders, each by more than any stated margin, and it's otherwise too close to tell if one is within that margin. Signs are counted likewise. A percentage is null where the mean size is within the margin. Agreement between methods doesn't show that they're right.", "quantities": [{"quantity": "its energy over the compounds into which it could split, in meV per formula unit", "methods_and_checks": ["DFT in VASP at 0 K, in small ordered cells, from structures that the learned potential PET-MAD proposed. Each functional has its own relaxations, but for HSE06, which is on the r²SCAN+rVV10 structures. For such cells it has no check against measurements. A doped cell is one arrangement in one shape of cell, either of which can decide the sign of a change."], "members": [{"member": "Al", "note": "As the cell repeats, its added La and Al atoms form an endless network of sites under 4 Å apart.", "r²SCAN+rVV10": 65.3, "PBEsol": 50.0, "LDA": 47.5, "HSE06": 63.1}, {"member": "Ga", "note": "As the cell repeats, its added La and Ga atoms form an endless network of sites under 4 Å apart.", "r²SCAN+rVV10": 15.6, "PBEsol": 12.3, "LDA": 5.3, "HSE06": 21.4}, {"member": "Sc", "note": "As the cell repeats, its added La and Sc atoms form an endless network of sites under 4 Å apart.", "r²SCAN+rVV10": 67.5, "PBEsol": 60.3, "LDA": 63.1, "HSE06": 67.4}], "agreement": {"margin": 1.5, "all methods": {"on_each_member's_sign": {"agree": 3, "disagree": 0}, "on_each_pair's_order": {"agree": 3, "disagree": 0}}, "PBEsol against r²SCAN+rVV10": {"on_each_member's_sign": {"agree": 3, "disagree": 0}, "on_each_pair's_order": {"agree": 3, "disagree": 0}, "mean_difference": -8.6, "mean_absolute_difference_as_percent_of_the_mean_size": 17.4, "mean_absolute_difference_in_changes_between_members_as_percent_of_their_mean_size": 23.1}, "LDA against r²SCAN+rVV10": {"on_each_member's_sign": {"agree": 3, "disagree": 0}, "on_each_pair's_order": {"agree": 3, "disagree": 0}, "mean_difference": -10.8, "mean_absolute_difference_as_percent_of_the_mean_size": 21.9, "mean_absolute_difference_in_changes_between_members_as_percent_of_their_mean_size": 25.8}, "HSE06 against r²SCAN+rVV10": {"on_each_member's_sign": {"agree": 3, "disagree": 0}, "on_each_pair's_order": {"agree": 3, "disagree": 0}, "mean_difference": 1.17, "mean_absolute_difference_as_percent_of_the_mean_size": 5.5, "mean_absolute_difference_in_changes_between_members_as_percent_of_their_mean_size": 15.4}}}]}